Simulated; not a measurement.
{"material": "Cmc2₁ BaMgF₄(010) on Pca2₁ CoAsS(120)", "family": "junctions of semiconductors and insulators", "design": {"substrate": "CoAsS", "film": "BaMgF4", "fit": 1}, "method": "One abrupt interface between two stoichiometric slabs in vacuum, at 0 K, with the film strained to the substrate. Indices are on the axes of each space group's standard setting. Each crystal was relaxed beforehand in r²SCAN+rVV10 in VASP. The learned potential PET-MAD ranked its faces and endings, and with D3 chose the arrangement, and but for magnetic metals and some other magnets set the film's thinning and inner displacements and each slab's far face, which DFT holds as they are. r²SCAN+rVV10 in our DFT code (PAW, 480 eV, dipole correction) relaxed up to 6 Å on each side of the interface, and the same atoms of each slab alone, for up to three pairs of endings. The values are those of the pair with the highest work of separation less the cost of its two cuts, which is the potential's less what the bare slabs gain in DFT. Band edges are those of the unstrained bulk crystals in HSE06, plus any spin–orbit shift from r²SCAN in VASP, lined up by the atoms' potentials in each slab's middle, and followed to the interface along any field there.", "check_against_measurements": {"summary": "The valence offsets were compared with published measurements on 103 pairs, whatever face was measured, and the conduction offsets on 40, many of them derived from measured gaps. They were 0.91 and 0.93 eV off (root mean square). Half of the valence offsets were within 0.38 eV, but 19 missed by over 1 eV, and the worst by 3.9 eV. Sorted afterwards, those with a face that is said to be made neutral by a partly filled plane, or with a warning of a field, did no better than predicting no change, and those with a gap of over 6 eV were about 1.2 eV off. The work and the dipole are unchecked. About a fifth of the library was added after this comparison: most of its magnets, ordered alloys and semimetals, every crystal of over 24 atoms, and those with Pr, Nd or a noble gas.", "properties": {"valence offset": {"bar": "missed, with a mean error in a change of 0.92 eV, against a bar of 0.35 and 1.76 for predicting no change", "least_change_taken_as_resolved": "0.95 eV"}, "conduction offset": {"bar": "missed, with a mean error in a change of 0.70 eV, against a bar of 0.35 and 1.42 for predicting no change", "least_change_taken_as_resolved": "0.95 eV"}}}, "known_limit": "Our DFT code often warns that a k-mesh, which is shifted off Γ, lacks the crystal's symmetry. For 107 bulk crystals with that warning, the HSE06 gaps were within 0.1 eV of VASP's. Its effect on the slabs is untested.", "warnings": ["Nothing tests how far the two crystals would react in time, or whether this interface could be grown. Other faces, endings or oxygen contents can give very different values."], "caution": "Some of these results are doubtful; see the notes after them.", "substrate": {"formula": "CoAsS", "space_group": "Pca2_1", "lattice_lengths_A": [5.544, 5.55, 5.539], "face": "(120)", "cells_in_the_ending": 1, "outer_planes_before_relaxing": "CoS, As₂S at 0.6 Å, Co₂ at 1.5 Å, As₂S₂ at 2.5 Å (the cut goes through a plane of CoAs₂S₂, and leaves it partly filled, with CoS)", "on_the_relaxed_bare_face": "each element's outermost atom lies at a depth of 0.0 Å for S, 0.4 Å for Co and 0.5 Å for As", "hse06_gap_eV": 1.78, "r2scan_rvv10_gap_without_spin_orbit_coupling_eV": 1.12, "spin_orbit_coupling_included": true, "bare_ionisation_energy_eV": 5.74, "bare_electron_affinity_eV": 3.96}, "film": {"formula": "BaMgF4", "space_group": "Cmc2_1", "lattice_lengths_A": [4.108, 14.245, 5.765], "face": "(010)", "cells_in_the_ending": 1, "outer_planes_before_relaxing": "F, F at 0.4 Å, Ba at 0.7 Å, MgF at 1.6 Å", "on_the_relaxed_bare_face": "each element's outermost atom lies at a depth of 0.0 Å for F, 0.8 Å for Ba and 1.5 Å for Mg", "note": "The lattice lengths are the unstrained crystal's, and the bare levels the strained film's.", "hse06_gap_eV": 9.46, "r2scan_rvv10_gap_without_spin_orbit_coupling_eV": 8.11, "spin_orbit_coupling_included": true, "bare_ionisation_energy_eV": 10.12, "bare_electron_affinity_eV": 0.66}, "fit": "3 cells of BaMgF₄(010) on 1 of CoAsS(120), with [001] along [001], in 68.7 Å² and 216 atoms; the film is strained by +0.6% and −3.9% in the plane and +1.5% along its normal", "values": {"valence_offset_eV": -4.74, "conduction_offset_eV": 2.94, "work_of_separation_J_per_m2": 0.35, "shortest_distance_across_A": 2.11, "interface_dipole_eV": -0.35, "alignment": "straddling (type I), with the lower conduction edge in CoAsS and the higher valence edge in CoAsS"}, "standard_errors": {}, "definitions": {"valence_offset_eV": "The film's valence edge less the substrate's.", "conduction_offset_eV": "The film's conduction edge less the substrate's.", "work_of_separation_J_per_m2": "The energy to part the interface into two relaxed slabs, with the film still strained.", "shortest_distance_across_A": "The shortest distance between an atom of the substrate and one of the film.", "interface_dipole_eV": "How far joining raises the film's levels against the substrate's, from where a common vacuum level puts them."}, "search": ["the learned potential PET-MAD, with D3's dispersion, relaxed 32 placings, and has a work of separation of 0.38 J/m² for this one", "CoAsS ends, before relaxing and in one cell of its face, in CoS, As₂S at 0.6 Å, Co₂ at 1.5 Å, As₂S₂ at 2.5 Å (the cut goes through a plane of CoAs₂S₂, and leaves it partly filled, with CoS)", "BaMgF₄ ends, before relaxing and in one cell of its face, in F, F at 0.4 Å, Ba at 0.7 Å, MgF at 1.6 Å"], "other_endings": [], "bonding": "shortest distance across 2.11 Å (F–Co, the film's atom first); contacts within 1.17 times their covalent radii and 0.7 Å of both atoms' shortest: F–Co 1.5 per nm² at 2.11 Å, Ba–S 2.9 per nm² at 3.39–3.40 Å, Ba–As 2.9 per nm² at 3.61–3.86 Å", "structure": {"cell_A": [[5.539, 0.0, 0.0], [0.0, 12.399, 0.0], [0.0, 0.0, 60.48]], "symbols": "S Co As As S Co Co S As S As Co Co As S As S Co Co S As S As Co Co As S As S Co Co S As S As Co Co As S As S Co Co S As S As Co Co As S As S Co Co S As S As Co Co As S As S Co Co S As S As Co Co As S As S Co Co S As S As Co Co As S As S Co Co S As S As Co Co As S As S Co Co S As As Co S F F Ba Mg F F F F Mg Ba F F F F Ba Mg F F F F Mg Ba F F F F Ba Mg F F F F Mg Ba F F F F Ba Mg F F F F Mg Ba F F F F Ba Mg F F F F Mg Ba F F F F Ba Mg F F F F Mg Ba F F F F Ba Mg F F F F Mg Ba F F F F Ba Mg F F F F Mg Ba F F F F Ba Mg F F F F Mg Ba F F", "substrate_atoms": 108, "positions_from_the_learned_potential_A": [[3.46, 7.25, 7.77], [5.45, 7.91, 8.21], [1.94, 8.9, 8.51], [1.96, 11.44, 8.29], [0.72, 5.93, 8.43], [2.7, 5.72, 9.29], [0.09, 11.59, 9.55], [3.46, 11.46, 10.1], [4.84, 5.23, 10.11], [3.49, 2.22, 10.22], [4.84, 8.38, 10.31], [5.49, 3.01, 10.6], [2.76, 9.31, 10.67], [2.09, 3.95, 10.74], [0.68, 10.12, 10.93], [2.09, 7.1, 10.96], [0.71, 0.9, 10.79], [2.78, 0.62, 11.67], [5.53, 6.78, 11.87], [3.45, 6.49, 12.68], [4.9, 0.32, 12.62], [3.45, 9.65, 12.75], [4.87, 3.44, 12.73], [0.01, 10.47, 13.01], [2.77, 4.38, 13.05], [2.13, 11.44, 13.3], [0.68, 5.2, 13.32], [2.12, 2.15, 13.33], [0.67, 8.32, 13.39], [2.77, 8.05, 14.2], [0.0, 1.84, 14.32], [3.44, 1.56, 15.14], [4.89, 7.75, 15.15], [3.44, 4.69, 15.2], [4.89, 10.88, 15.2], [0.0, 5.52, 15.46], [2.77, 11.82, 15.53], [2.12, 6.46, 15.79], [0.67, 0.25, 15.8], [2.12, 9.59, 15.85], [0.67, 3.38, 15.85], [2.77, 3.09, 16.68], [0.0, 9.29, 16.8], [3.44, 9.0, 17.62], [4.89, 2.79, 17.63], [3.44, 12.13, 17.68], [4.89, 5.92, 17.68], [0.0, 0.56, 17.94], [2.77, 6.86, 18.01], [2.12, 1.5, 18.28], [0.67, 7.69, 18.28], [2.12, 4.63, 18.33], [0.67, 10.82, 18.33], [2.77, 10.53, 19.16], [0.0, 4.33, 19.28], [3.44, 4.04, 20.11], [4.89, 10.23, 20.11], [3.44, 7.17, 20.16], [4.89, 0.96, 20.16], [0.0, 8.0, 20.43], [2.77, 1.9, 20.49], [2.12, 8.94, 20.76], [0.67, 2.73, 20.76], [2.12, 12.07, 20.81], [0.67, 5.86, 20.81], [2.77, 5.58, 21.64], [0.0, 11.77, 21.76], [3.44, 11.49, 22.59], [4.89, 5.28, 22.59], [3.44, 2.21, 22.64], [4.89, 8.4, 22.64], [0.0, 3.04, 22.91], [2.77, 9.34, 22.98], [2.12, 3.99, 23.24], [0.67, 10.18, 23.24], [2.12, 7.11, 23.29], [0.67, 0.9, 23.3], [2.77, 0.62, 24.12], [0.0, 6.81, 24.24], [3.44, 6.54, 25.06], [4.89, 0.31, 25.1], [3.44, 9.66, 25.13], [4.9, 3.43, 25.13], [5.53, 10.48, 25.39], [2.78, 4.39, 25.44], [2.1, 11.42, 25.71], [0.68, 5.21, 25.7], [2.13, 2.14, 25.81], [0.68, 8.37, 25.75], [2.75, 8.08, 26.57], [0.0, 1.84, 26.76], [3.47, 1.56, 27.63], [4.86, 7.75, 27.47], [3.45, 4.74, 27.52], [4.84, 10.91, 27.7], [5.53, 5.55, 27.78], [2.71, 11.85, 27.84], [2.09, 6.5, 28.19], [0.71, 0.25, 28.22], [2.06, 9.64, 28.32], [0.69, 3.4, 28.33], [2.85, 3.25, 28.88], [5.46, 9.13, 29.13], [3.49, 8.89, 29.98], [4.73, 3.34, 30.11], [4.75, 5.92, 29.92], [2.69, 6.89, 30.35], [0.66, 7.67, 30.61], [0.25, 6.49, 52.71], [3.01, 6.49, 52.38], [1.62, 4.43, 51.86], [4.53, 6.49, 51.25], [4.51, 4.42, 51.11], [0.65, 6.49, 50.17], [3.45, 6.49, 49.61], [1.77, 4.42, 48.73], [1.78, 6.49, 48.61], [4.4, 4.43, 47.78], [0.32, 6.49, 47.4], [2.94, 6.49, 47.05], [0.17, 4.43, 45.5], [3.09, 8.56, 45.16], [1.63, 6.49, 44.77], [4.55, 4.43, 43.93], [4.55, 6.49, 43.83], [0.72, 4.43, 42.98], [3.49, 4.43, 42.34], [1.78, 6.49, 41.49], [1.78, 4.43, 41.39], [4.4, 6.49, 40.55], [0.32, 4.42, 40.17], [2.94, 8.56, 39.83], [0.17, 6.49, 38.27], [3.09, 6.49, 37.93], [1.63, 4.43, 37.56], [4.55, 6.52, 36.69], [4.52, 4.45, 36.56], [0.75, 6.51, 35.76], [3.47, 6.53, 35.05], [1.75, 8.55, 34.09], [1.76, 6.51, 34.09], [4.41, 8.62, 33.3], [0.15, 6.42, 33.13], [2.88, 6.49, 32.39], [0.25, 10.63, 52.71], [3.01, 10.63, 52.38], [1.62, 8.56, 51.86], [4.53, 10.63, 51.25], [4.51, 8.56, 51.11], [0.65, 10.62, 50.17], [3.45, 10.62, 49.61], [1.77, 8.56, 48.73], [1.78, 10.62, 48.61], [4.4, 8.56, 47.78], [0.32, 10.62, 47.4], [2.94, 10.62, 47.05], [0.17, 8.56, 45.5], [3.09, 0.29, 45.16], [1.63, 10.63, 44.77], [4.55, 8.56, 43.93], [4.55, 10.63, 43.83], [0.72, 8.56, 42.98], [3.49, 8.56, 42.34], [1.78, 10.63, 41.49], [1.78, 8.56, 41.39], [4.4, 10.63, 40.55], [0.32, 8.56, 40.17], [2.94, 0.29, 39.83], [0.17, 10.63, 38.27], [3.09, 10.63, 37.93], [1.64, 8.56, 37.56], [4.55, 10.6, 36.71], [4.53, 8.55, 36.62], [0.67, 10.58, 35.68], [3.42, 10.58, 35.15], [1.75, 0.29, 34.28], [1.76, 10.63, 34.06], [4.4, 0.29, 33.5], [0.27, 10.68, 32.9], [3.01, 10.72, 32.61], [0.25, 2.36, 52.71], [3.01, 2.36, 52.38], [1.62, 0.29, 51.86], [4.53, 2.36, 51.25], [4.51, 0.29, 51.11], [0.65, 2.36, 50.17], [3.45, 2.36, 49.61], [1.77, 0.29, 48.73], [1.78, 2.36, 48.61], [4.4, 0.29, 47.78], [0.32, 2.36, 47.4], [2.94, 2.36, 47.05], [0.17, 0.3, 45.5], [3.09, 4.43, 45.16], [1.63, 2.36, 44.77], [4.55, 0.3, 43.93], [4.55, 2.36, 43.83], [0.72, 0.29, 42.98], [3.49, 0.29, 42.34], [1.78, 2.36, 41.49], [1.78, 0.29, 41.39], [4.4, 2.36, 40.55], [0.32, 0.29, 40.17], [2.94, 4.42, 39.83], [0.17, 2.36, 38.27], [3.09, 2.36, 37.93], [1.63, 0.29, 37.54], [4.55, 2.36, 36.72], [4.55, 0.28, 36.57], [0.68, 2.4, 35.72], [3.42, 2.35, 35.17], [1.78, 4.44, 34.2], [1.77, 2.34, 34.1], [4.4, 4.36, 33.54], [0.25, 2.33, 33.0], [3.0, 2.34, 32.62]], "relaxed_positions_A": [[3.46, 7.25, 7.77], [5.45, 7.91, 8.21], [1.94, 8.9, 8.51], [1.96, 11.44, 8.29], [0.72, 5.93, 8.43], [2.7, 5.72, 9.29], [0.09, 11.59, 9.55], [3.46, 11.46, 10.1], [4.84, 5.23, 10.11], [3.49, 2.22, 10.22], [4.84, 8.38, 10.31], [5.49, 3.01, 10.6], [2.76, 9.31, 10.67], [2.09, 3.95, 10.74], [0.68, 10.12, 10.93], [2.09, 7.1, 10.96], [0.71, 0.9, 10.79], [2.78, 0.62, 11.67], [5.53, 6.78, 11.87], [3.45, 6.49, 12.68], [4.9, 0.32, 12.62], [3.45, 9.65, 12.75], [4.87, 3.44, 12.73], [0.01, 10.47, 13.01], [2.77, 4.38, 13.05], [2.13, 11.44, 13.3], [0.68, 5.2, 13.32], [2.12, 2.15, 13.33], [0.67, 8.32, 13.39], [2.77, 8.05, 14.2], [0.0, 1.84, 14.32], [3.44, 1.56, 15.14], [4.89, 7.75, 15.15], [3.44, 4.69, 15.2], [4.89, 10.88, 15.2], [0.0, 5.52, 15.46], [2.77, 11.82, 15.53], [2.12, 6.46, 15.79], [0.67, 0.25, 15.8], [2.12, 9.59, 15.85], [0.67, 3.38, 15.85], [2.77, 3.09, 16.68], [0.0, 9.29, 16.8], [3.44, 9.0, 17.62], [4.89, 2.79, 17.63], [3.44, 12.13, 17.68], [4.89, 5.92, 17.68], [0.0, 0.56, 17.94], [2.77, 6.86, 18.01], [2.12, 1.5, 18.28], [0.67, 7.69, 18.28], [2.12, 4.63, 18.33], [0.67, 10.82, 18.33], [2.77, 10.53, 19.16], [0.0, 4.33, 19.28], [3.44, 4.04, 20.11], [4.89, 10.23, 20.11], [3.44, 7.17, 20.16], [4.89, 0.96, 20.16], [0.0, 8.0, 20.43], [2.77, 1.9, 20.49], [2.12, 8.94, 20.76], [0.67, 2.73, 20.76], [2.12, 12.07, 20.81], [0.67, 5.86, 20.81], [2.77, 5.58, 21.64], [0.0, 11.77, 21.76], [3.44, 11.49, 22.59], [4.89, 5.28, 22.59], [3.44, 2.21, 22.64], [4.89, 8.4, 22.64], [0.0, 3.04, 22.91], [2.77, 9.34, 22.98], [2.12, 3.99, 23.24], [0.67, 10.18, 23.24], [2.12, 7.11, 23.29], [0.67, 0.9, 23.3], [2.77, 0.62, 24.12], [0.0, 6.81, 24.24], [3.43, 6.53, 25.06], [4.89, 0.31, 25.1], [3.44, 9.66, 25.13], [4.9, 3.42, 25.14], [5.54, 10.48, 25.4], [2.78, 4.38, 25.45], [2.1, 11.42, 25.71], [0.67, 5.21, 25.69], [2.13, 2.14, 25.81], [0.67, 8.35, 25.76], [2.76, 8.07, 26.6], [0.02, 1.83, 26.76], [3.49, 1.53, 27.61], [4.86, 7.73, 27.47], [3.45, 4.74, 27.52], [4.89, 10.9, 27.69], [5.53, 5.54, 27.8], [2.74, 11.82, 27.85], [2.1, 6.47, 28.19], [0.74, 0.23, 28.23], [2.1, 9.62, 28.33], [0.69, 3.41, 28.31], [2.87, 3.24, 28.9], [5.5, 9.1, 29.12], [3.52, 8.86, 29.99], [4.79, 3.27, 30.13], [4.79, 5.83, 29.97], [2.73, 6.85, 30.36], [0.73, 7.66, 30.6], [0.25, 6.51, 52.71], [3.01, 6.5, 52.38], [1.63, 4.44, 51.86], [4.54, 6.5, 51.25], [4.52, 4.44, 51.11], [0.66, 6.5, 50.17], [3.46, 6.5, 49.62], [1.77, 4.44, 48.73], [1.79, 6.5, 48.61], [4.41, 4.44, 47.78], [0.33, 6.5, 47.4], [2.94, 6.5, 47.05], [0.17, 4.44, 45.5], [3.1, 8.57, 45.16], [1.64, 6.51, 44.77], [4.56, 4.44, 43.93], [4.55, 6.51, 43.83], [0.72, 4.44, 42.99], [3.49, 4.44, 42.34], [1.78, 6.5, 41.49], [1.79, 4.44, 41.39], [4.41, 6.5, 40.55], [0.33, 4.44, 40.17], [2.94, 8.57, 39.83], [0.17, 6.51, 38.27], [3.1, 6.5, 37.93], [1.64, 4.45, 37.54], [4.56, 6.53, 36.69], [4.53, 4.46, 36.56], [0.77, 6.52, 35.79], [3.48, 6.56, 35.06], [1.76, 8.57, 34.14], [1.77, 6.53, 34.1], [4.39, 8.63, 33.26], [0.15, 6.44, 33.16], [2.88, 6.51, 32.43], [0.25, 10.64, 52.71], [3.01, 10.64, 52.38], [1.63, 8.57, 51.86], [4.54, 10.64, 51.25], [4.52, 8.57, 51.11], [0.66, 10.64, 50.17], [3.46, 10.64, 49.62], [1.77, 8.57, 48.73], [1.79, 10.64, 48.61], [4.41, 8.57, 47.78], [0.33, 10.64, 47.4], [2.94, 10.64, 47.05], [0.17, 8.57, 45.5], [3.1, 0.3, 45.16], [1.64, 10.64, 44.77], [4.56, 8.57, 43.93], [4.55, 10.64, 43.83], [0.72, 8.57, 42.99], [3.49, 8.57, 42.34], [1.78, 10.64, 41.49], [1.79, 8.57, 41.39], [4.41, 10.64, 40.55], [0.33, 8.57, 40.17], [2.94, 0.3, 39.83], [0.17, 10.64, 38.27], [3.1, 10.64, 37.93], [1.64, 8.57, 37.55], [4.56, 10.62, 36.7], [4.54, 8.57, 36.63], [0.7, 10.6, 35.72], [3.44, 10.6, 35.14], [1.75, 0.31, 34.3], [1.77, 10.64, 34.08], [4.38, 0.31, 33.46], [0.26, 10.69, 32.94], [2.98, 10.74, 32.61], [0.25, 2.37, 52.71], [3.01, 2.37, 52.38], [1.63, 0.3, 51.86], [4.54, 2.37, 51.25], [4.52, 0.3, 51.11], [0.66, 2.37, 50.17], [3.46, 2.37, 49.62], [1.77, 0.3, 48.73], [1.79, 2.37, 48.61], [4.41, 0.3, 47.78], [0.33, 2.37, 47.4], [2.94, 2.37, 47.05], [0.17, 0.31, 45.5], [3.1, 4.44, 45.16], [1.64, 2.37, 44.77], [4.56, 0.31, 43.93], [4.55, 2.37, 43.83], [0.72, 0.31, 42.99], [3.49, 0.31, 42.34], [1.78, 2.37, 41.49], [1.79, 0.3, 41.39], [4.41, 2.37, 40.55], [0.33, 0.3, 40.17], [2.94, 4.44, 39.83], [0.17, 2.37, 38.27], [3.1, 2.37, 37.93], [1.65, 0.3, 37.52], [4.56, 2.37, 36.72], [4.55, 0.3, 36.58], [0.7, 2.41, 35.75], [3.43, 2.36, 35.17], [1.79, 4.46, 34.24], [1.77, 2.36, 34.12], [4.38, 4.39, 33.53], [0.24, 2.36, 33.04], [2.97, 2.37, 32.61]], "largest_force_eV_per_A": 0.029}, "notes_on_the_results": {"warnings": ["Alone, the slab of CoAsS has states deep in its gap, as a face that isn't fully reconstructed does. Its bare levels, the dipole and the work may therefore be far from a real surface's, and so may the line-up where the crystals hardly bond.", "In the slab of BaMgF₄, the elements' potentials have shifted from the bulk's by amounts that differ by 0.25 eV, and their mean places its edges.", "The joined cell has next to no gap in r²SCAN, so the offsets depend on how the states there are filled."]}, "run_times": ["structure search with the learned potential PET-MAD and D3 (216 atoms): 536 s on 16 vCPUs (AMD EPYC).", "r²SCAN+rVV10 potentials and edges of a bulk crystal in our DFT code, 2 runs (12 atoms): 6 to 11 s each on 16 vCPUs (AMD EPYC, Intel Xeon).", "HSE06 band edges of a bulk crystal in our DFT code, 2 runs (12 atoms): 13 to 16 s each on 16 vCPUs (AMD EPYC).", "r²SCAN+rVV10 relaxation of a slab in our DFT code, 3 runs (108 to 216 atoms): 120 to 1,685 s each on 16 vCPUs (Intel Xeon).", "r²SCAN+rVV10 single point of a slab in our DFT code, 3 runs (108 to 216 atoms): 71 to 526 s each on 16 vCPUs (Intel Xeon)."]}